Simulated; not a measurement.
{"material": "I4₁/amd MoB(001) on Pnnm RuSb₂(101)", "family": "metals on semiconductors and insulators", "design": {"substrate": "RuSb2", "film": "MoB", "fit": 1}, "method": "One abrupt interface between two stoichiometric slabs in vacuum, at 0 K, with the film strained to the substrate. Indices are on the axes of each space group's standard setting. Each crystal was relaxed beforehand in r²SCAN+rVV10 in VASP. The learned potential PET-MAD ranked its faces and endings, and with D3 chose the arrangement, and but for magnetic metals and some other magnets set the film's thinning and inner displacements and each slab's far face, which DFT holds as they are. r²SCAN+rVV10 in our DFT code (PAW, 480 eV, dipole correction) relaxed up to 6 Å on each side of the interface, and the same atoms of each slab alone, for up to three pairs of endings. The values are those of the pair with the highest work of separation less the cost of its two cuts, which is the potential's less what the bare slabs gain in DFT. Band edges are those of the unstrained bulk crystals in HSE06, plus any spin–orbit shift from r²SCAN in VASP, lined up by the atoms' potentials in each slab's middle, and followed to the interface along any field there.", "check_against_measurements": {"summary": "The barriers were compared with published measurements on 249 pairs, whatever face was measured and with a pair's two barriers related by its measured gap, and were 0.45 eV off for electrons and 0.53 for holes (root mean square), with the largest misses on wide gaps. Their differences between two substrates under one metal beat predicting none, though for electrons only narrowly without the gaps of over 5 eV, but those between two metals on one substrate didn't: they were 0.44 eV off against 0.38, though 70% of those measured at 0.2 eV or more had the right sign. The works were compared with those of 62 pairs, mostly from liquid drops on ceramics or glass and then raised by 28% (the median by which the solid metals' calculated surface energies exceed their liquids' measured surface tensions), and were 0.76 J/m² too high on average, most of all on nitrides, SiC and diamond, and their differences were worse than predicting none (1.04 against 0.54 J/m²). The dipole is unchecked. Where two metals' barriers were calculated to differ by 0.65 eV or more, the measured difference was typically a third of that, so a ranking of metals is the calculation's, and may not hold in real contacts. The 25 electron barriers that were calculated at 0.6 eV or less, with 1.5 eV or more for holes, were 0.5 eV too low on average. About a fifth of the library was added after this comparison: most of its magnets, ordered alloys and semimetals, every crystal of over 24 atoms, and those with Pr, Nd or a noble gas. Eleven electron barriers with those metals, seven of them Cr's, were then 0.77 eV off, or 0.43 without Cr on BN, which was 2.2 eV too low. Three more were stopped unfinished.", "properties": {"electron barrier": {"bar": "missed, with an error in a change of substrate of 0.63 eV, against a bar of 0.40 and 1.31 for predicting no change", "least_change_taken_as_resolved": "0.65 eV"}, "hole barrier": {"bar": "missed, with an error in a change of substrate of 0.80 eV, against a bar of 0.40 and 1.71 for predicting no change", "least_change_taken_as_resolved": "0.8 eV"}}, "failed": {"a barrier's change between two metals on one substrate": "an error of 0.44 eV, against a bar of 0.40 and 0.38 for predicting no change", "work of separation": "an error in a change of 1.04 J/m², against a bar of 0.45 and 0.54 for predicting no change"}}, "known_limit": "Against measurements of liquid metals on crystals with a gap, this method's works of separation did worse than predicting no change. They are those of ideal, clean faces, and can be many times the measured ones, above all on diamond, SiC and nitrides.", "warnings": ["Nothing tests how far the two crystals would react in time, or whether this interface could be grown. Other faces, endings or oxygen contents can give very different values."], "caution": "Some of these results are doubtful; see the notes after them.", "substrate": {"formula": "RuSb2", "space_group": "Pnnm", "lattice_lengths_A": [5.96, 6.696, 3.201], "face": "(101)", "cells_in_the_ending": 1, "outer_planes_before_relaxing": "Sb₂, Ru₂ at 0.5 Å, Sb₂ at 1.0 Å, Sb₂ at 2.8 Å", "on_the_relaxed_bare_face": "each element's outermost atom lies at a depth of 0.0 Å for Sb and 0.6 Å for Ru", "hse06_gap_eV": 0.52, "r2scan_rvv10_gap_without_spin_orbit_coupling_eV": 0.17, "spin_orbit_coupling_included": true, "bare_ionisation_energy_eV": 4.88, "bare_electron_affinity_eV": 4.36}, "film": {"formula": "MoB", "space_group": "I4_1/amd", "lattice_lengths_A": [3.115, 3.115, 16.951], "face": "(001)", "cells_in_the_ending": 1, "outer_planes_before_relaxing": "B, Mo at 0.7 Å, Mo at 2.5 Å", "on_the_relaxed_bare_face": "each element's outermost atom lies at a depth of 0.0 Å for B and 0.4 Å for Mo", "note": "The lattice lengths are the unstrained crystal's, and the bare levels the strained film's.", "bare_work_function_eV": 4.74}, "fit": "5 cells of MoB(001) on 1 of RuSb₂(101), with [120] along [010], in 45.3 Å² and 108 atoms; the film is strained by −2.9% and −3.9% in the plane and +3.3% along its normal", "values": {"electron_barrier_eV": 0.46, "hole_barrier_eV": 0.06, "work_of_separation_J_per_m2": 2.65, "shortest_distance_across_A": 2.19, "interface_dipole_eV": -0.08}, "standard_errors": {"electron_barrier_eV": 0.2, "hole_barrier_eV": 0.2, "interface_dipole_eV": 0.2}, "definitions": {"electron_barrier_eV": "The substrate's conduction edge less the Fermi level.", "hole_barrier_eV": "The Fermi level less the substrate's valence edge.", "work_of_separation_J_per_m2": "The energy to part the interface into two relaxed slabs, with the film still strained.", "shortest_distance_across_A": "The shortest distance between an atom of the substrate and one of the film.", "interface_dipole_eV": "How far joining raises the film's levels against the substrate's, from where a common vacuum level puts them.", "standard_errors": "Rough allowances for tied endings, a field in a slab, charge in r²SCAN's bands or a semimetal's gap on the k-mesh. They aren't statistical, and leave out the method's own error."}, "search": ["the learned potential PET-MAD, with D3's dispersion, relaxed 32 placings, and has a work of separation of 2.78 J/m² for this one", "RuSb₂ ends, before relaxing and in one cell of its face, in Sb₂, Ru₂ at 0.5 Å, Sb₂ at 1.0 Å, Sb₂ at 2.8 Å", "MoB ends, before relaxing and in one cell of its face, in B, Mo at 0.7 Å, Mo at 2.5 Å"], "other_endings": [], "bonding": "shortest distance across 2.19 Å (B–Ru, the film's atom first); contacts within 1.17 times their covalent radii and 0.7 Å of both atoms' shortest: B–Ru 8.8 per nm² at 2.19–2.32 Å, B–Sb 6.6 per nm² at 2.32–2.57 Å, Mo–Sb 6.6 per nm² at 2.81–3.41 Å, Mo–Ru 8.8 per nm² at 2.84–2.91 Å", "structure": {"cell_A": [[6.696, 0.0, 0.0], [0.0, 6.765, 0.0], [0.0, 0.0, 48.0]], "symbols": "Sb Sb Ru Ru Sb Sb Sb Sb Ru Ru Sb Sb Sb Sb Ru Ru Sb Sb Sb Sb Ru Ru Sb Sb Sb Sb Ru Ru Sb Sb Sb Sb Ru Ru Sb Sb Sb Sb Ru Ru Sb Sb Sb Sb Ru Ru Sb Sb B Mo Mo B B Mo Mo B B Mo Mo B B Mo Mo B B Mo Mo B B Mo Mo B B Mo Mo B B Mo Mo B B Mo Mo B B Mo Mo B B Mo Mo B B Mo Mo B B Mo Mo B B Mo Mo B B Mo Mo B", "substrate_atoms": 48, "positions_from_the_learned_potential_A": [[2.38, 2.92, 6.99], [0.98, 6.3, 7.0], [0.08, 3.94, 7.55], [3.27, 0.56, 7.55], [4.32, 4.94, 7.76], [5.73, 1.55, 7.77], [2.39, 1.38, 9.79], [0.96, 4.75, 9.79], [6.68, 2.31, 10.28], [3.36, 5.7, 10.28], [4.3, 3.31, 10.74], [5.75, 6.68, 10.74], [2.4, 6.62, 12.56], [0.95, 3.24, 12.56], [0.0, 0.81, 13.07], [3.35, 4.19, 13.07], [4.3, 1.76, 13.59], [5.75, 5.15, 13.59], [2.4, 5.1, 15.38], [0.95, 1.72, 15.38], [0.0, 6.06, 15.89], [3.35, 2.68, 15.89], [4.3, 0.25, 16.41], [5.75, 3.63, 16.41], [2.4, 3.59, 18.2], [0.95, 0.21, 18.2], [0.0, 4.54, 18.71], [3.35, 1.16, 18.71], [4.3, 5.5, 19.23], [5.75, 2.12, 19.23], [2.4, 2.07, 21.02], [0.95, 5.46, 21.02], [0.0, 3.03, 21.53], [3.35, 6.41, 21.53], [4.3, 3.99, 22.05], [5.75, 0.6, 22.05], [2.4, 0.52, 23.87], [0.98, 3.89, 23.87], [6.7, 1.52, 24.26], [3.36, 4.91, 24.28], [4.25, 2.45, 24.95], [5.82, 5.82, 24.94], [2.36, 4.79, 26.83], [0.99, 1.39, 26.76], [0.01, 5.8, 27.66], [3.31, 2.42, 27.62], [4.31, 6.76, 27.54], [5.8, 3.36, 27.62], [2.55, 3.73, 41.01], [1.88, 1.7, 40.68], [2.55, 3.73, 38.72], [1.88, 1.7, 38.02], [3.21, 2.37, 36.98], [2.55, 0.34, 36.24], [3.22, 2.37, 34.4], [2.55, 0.34, 33.67], [4.55, 3.05, 32.65], [3.87, 1.01, 31.89], [4.57, 3.08, 30.1], [3.87, 1.1, 29.48], [3.89, 1.03, 41.01], [3.22, 5.76, 40.68], [3.89, 1.02, 38.72], [3.22, 5.76, 38.02], [4.55, 6.43, 36.98], [3.88, 4.4, 36.24], [4.56, 6.43, 34.41], [3.88, 4.4, 33.67], [5.89, 0.35, 32.65], [5.22, 5.09, 31.89], [5.91, 0.35, 30.1], [5.3, 5.12, 29.42], [6.57, 2.38, 41.01], [5.9, 0.35, 40.68], [6.56, 2.37, 38.72], [5.89, 0.34, 38.02], [0.54, 1.02, 36.98], [6.56, 5.76, 36.24], [0.54, 1.02, 34.41], [6.56, 5.76, 33.67], [1.87, 1.7, 32.65], [1.21, 6.42, 31.9], [1.88, 1.7, 30.08], [1.19, 6.44, 29.43], [1.21, 6.44, 41.01], [0.54, 4.41, 40.68], [1.21, 6.43, 38.72], [0.54, 4.4, 38.02], [1.87, 5.08, 36.98], [1.21, 3.05, 36.24], [1.88, 5.08, 34.41], [1.21, 3.05, 33.68], [3.21, 5.75, 32.66], [2.55, 3.73, 31.89], [3.23, 5.74, 29.97], [2.56, 3.68, 29.33], [5.23, 5.09, 41.01], [4.56, 3.06, 40.68], [5.22, 5.08, 38.72], [4.55, 3.05, 38.02], [5.89, 3.73, 36.98], [5.22, 1.7, 36.24], [5.89, 3.73, 34.41], [5.22, 1.69, 33.68], [0.54, 4.41, 32.65], [6.56, 2.38, 31.94], [0.57, 4.4, 30.1], [6.58, 2.37, 29.66]], "relaxed_positions_A": [[2.38, 2.92, 6.99], [0.98, 6.3, 7.0], [0.08, 3.94, 7.55], [3.27, 0.56, 7.55], [4.32, 4.94, 7.76], [5.73, 1.55, 7.77], [2.39, 1.38, 9.79], [0.96, 4.75, 9.79], [6.68, 2.31, 10.28], [3.36, 5.7, 10.28], [4.3, 3.31, 10.74], [5.75, 6.68, 10.74], [2.4, 6.62, 12.56], [0.95, 3.24, 12.56], [0.0, 0.81, 13.07], [3.35, 4.19, 13.07], [4.3, 1.76, 13.59], [5.75, 5.15, 13.59], [2.4, 5.1, 15.38], [0.95, 1.72, 15.38], [0.0, 6.06, 15.89], [3.35, 2.68, 15.89], [4.3, 0.25, 16.41], [5.75, 3.63, 16.41], [2.4, 3.59, 18.2], [0.95, 0.21, 18.2], [0.0, 4.54, 18.71], [3.35, 1.16, 18.71], [4.3, 5.5, 19.23], [5.75, 2.12, 19.23], [2.4, 2.07, 21.02], [0.95, 5.46, 21.02], [0.0, 3.03, 21.53], [3.35, 6.41, 21.53], [4.3, 3.99, 22.05], [5.75, 0.6, 22.05], [2.39, 0.49, 23.85], [0.99, 3.85, 23.86], [6.71, 1.49, 24.28], [3.36, 4.9, 24.32], [4.26, 2.43, 24.94], [5.83, 5.8, 24.93], [2.32, 4.73, 26.82], [1.01, 1.36, 26.78], [-0.0, 5.8, 27.69], [3.32, 2.41, 27.65], [4.31, 6.75, 27.5], [5.79, 3.36, 27.59], [2.55, 3.74, 41.01], [1.88, 1.71, 40.68], [2.55, 3.73, 38.73], [1.88, 1.7, 38.02], [3.21, 2.38, 36.98], [2.55, 0.35, 36.24], [3.21, 2.38, 34.4], [2.55, 0.35, 33.66], [4.55, 3.05, 32.65], [3.88, 1.02, 31.88], [4.57, 3.08, 30.11], [3.86, 1.1, 29.49], [3.89, 1.03, 41.01], [3.22, 5.77, 40.68], [3.89, 1.02, 38.73], [3.22, 5.76, 38.02], [4.55, 6.44, 36.98], [3.88, 4.41, 36.24], [4.56, 6.44, 34.4], [3.88, 4.41, 33.66], [5.89, 0.35, 32.65], [5.22, 5.09, 31.88], [5.9, 0.35, 30.11], [5.28, 5.12, 29.4], [6.57, 2.38, 41.01], [5.9, 0.35, 40.68], [6.56, 2.38, 38.73], [5.89, 0.35, 38.02], [0.54, 1.02, 36.98], [6.56, 5.76, 36.24], [0.54, 1.02, 34.41], [6.56, 5.76, 33.66], [1.88, 1.7, 32.64], [1.21, 6.43, 31.88], [1.86, 1.71, 30.07], [1.19, 6.43, 29.42], [1.21, 6.44, 41.01], [0.54, 4.41, 40.68], [1.21, 6.44, 38.73], [0.54, 4.41, 38.02], [1.87, 5.08, 36.98], [1.21, 3.06, 36.24], [1.87, 5.09, 34.41], [1.21, 3.05, 33.68], [3.22, 5.76, 32.63], [2.54, 3.74, 31.88], [3.22, 5.75, 30.0], [2.57, 3.69, 29.33], [5.23, 5.09, 41.01], [4.56, 3.06, 40.68], [5.22, 5.08, 38.73], [4.55, 3.05, 38.02], [5.89, 3.73, 36.98], [5.22, 1.7, 36.24], [5.89, 3.74, 34.41], [5.22, 1.7, 33.68], [0.54, 4.41, 32.65], [6.56, 2.38, 31.93], [0.57, 4.41, 30.1], [6.57, 2.37, 29.62]], "largest_force_eV_per_A": 0.018}, "notes_on_the_results": {"warnings": ["Alone, the slab of RuSb₂ has states deep in its gap, as a face that isn't fully reconstructed does. Its bare levels, the dipole and the work may therefore be far from a real surface's, and so may the line-up where the crystals hardly bond.", "The Fermi level has reached r²SCAN's own valence band, whose carriers hold it back, so the barriers are less sure. The edges are read just behind the relaxed atoms."]}, "run_times": ["structure search with the learned potential PET-MAD and D3 (108 atoms): 133 s on 16 vCPUs (AMD EPYC).", "r²SCAN+rVV10 potentials and edges of a bulk crystal in our DFT code (6 atoms): 5 s on 16 vCPUs (AMD EPYC).", "HSE06 band edges of a bulk crystal in our DFT code (6 atoms): 38 s on 16 vCPUs (Intel Xeon).", "r²SCAN+rVV10 relaxation of a slab in our DFT code, 3 runs (48 to 108 atoms): 174 to 562 s each on 16 vCPUs (Intel Xeon).", "r²SCAN+rVV10 single point of a slab in our DFT code, 3 runs (48 to 108 atoms): 38 to 454 s each on 16 vCPUs (Intel Xeon)."]}